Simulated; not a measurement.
{"series": "Thermal ALD from Ti(CH3)Cl3 and SiCl4 and then H2", "what_changes": "the film or its face", "about": "These values are gathered from the members' own records, and the series may have further members that aren't given here. A pair of members is compared in the methods that have both. The methods disagree on it if two put it in opposite orders, each by more than any stated margin, and it's otherwise too close to tell if one is within that margin. Signs are counted likewise. A percentage is null where the mean size is within the margin. Agreement between methods doesn't show that they're right.", "quantities": [{"quantity": "the lowest temperature at which the precursor by itself goes on depositing its metal, or a carbide, nitride, oxide or phosphide of it, in K", "methods_and_checks": ["Our own mean-field simulations of thermal ALD on one face of the film, every 25 °C from 50 to 650 °C, with rate constants from plane-wave DFT: rev-vdW-DF2's structures and vibrations, and each functional's single points. Doses are 10 Pa of the precursor for 2 s and 100 Pa of each co-reactant for 10 s. optB88-vdW is close kin to rev-vdW-DF2, and RPBE has no dispersion, which can give a molecule a false barrier to landing. The model has only the film's own surface and buries free carbon only where a quantity says so, so it can miss the decomposition that ends a real window. It assumes that by-products never return, so that an uphill cycle can run, that a dose of Si or B limits itself, and that just one layer of a compound film can react in a cycle, and mixes freely. It also assumes that H and a co-reactant's own species don't crowd the precursor's, though in DFT's layers they do. Many windows rest on that, so a note gives rev-vdW-DF2's value with shared crowding where it differs. Each cycle has its own list of steps, whose choice can change a carbon-bearing precursor's growth hundreds of times, and decide whether there is any. A full layer can jam, since a step's products need their whole size in it, which can give a false lack of growth. Growth can be very sensitive to those sizes: making one residue 7% smaller cut one cycle's a hundredfold, and giving fragments that differ only in H their own sizes, in place of one, moved some onsets by over 200 K, in several functionals alike. Growth counts as the film's where it's near its composition, the precursor doesn't go on depositing with its residues, and no one foreign solid stays favoured, with over one atom a nm² of its foreign elements on the face, through all the doses (in unlimited growth, the precursor's) of the last cycle, or of most of the last ones where they swing. One usually is after some dose, so a real film may be impure. Growth doesn't count as self-limited where a longer dose of the precursor, or of a co-reactant with Al or Zn, was found to raise the deposit steeply, to several layers. All four functionals put every checked deposition from a halide, a carbonyl or RuO4 too far uphill, by about half of its enthalpy's mean size, so a lack of growth, or etching, may be false even where they agree. This model missed our pass mark against published processes (70% of each outcome right, and temperatures within 50 K, better than guessing their median and 75% in order). So did an earlier version, whose cases guided its changes. It ran at its own doses, on flat faces, and is fitted to no case, but wasn't built blind to any. Growth counted, self-limited or not, at any temperature that the paper tried, unless one foreign solid stayed favoured. The figures are rev-vdW-DF2's. Its new cases are too few for a pass. Of 6 processes that grew the metal, it grew it in 3, but all of those are just old cases with one more dose. In 6 that grew an oxide or a nitride, it grew no metal, but nothing else either. For 7 precursors, its temperatures of decomposition were a mean 219 K from the published ones (42% of the absolute temperature; +162 K with its sign), or 120 K (23%; +40 K) if their carbon can become graphite, against 85 K for guessing their median. Many of the published ones are only upper bounds, and one is disputed. On the old cases, which are no test of the changes, it grew the metal in 19 of the 24 that did (RPBE in 4, and rev-vdW-DF2 in 2 if every adsorbate crowds every other), and wrongly in 3 of the 11 that didn't. It was off by 78 K (16%; +58 K) in 18 lowest reported temperatures of growth, against 47 K for guessing, and by 267 K (50%; +255 K) in 8 of decomposition, or 126 K (24%; +37 K) with graphite, against 86 K. Temperatures outside 50 to 650 °C count as those ends, and without graphite 9 of the 15 precursors didn't decompose below 650 °C. Most of the processes that grew the metal burn the ligands of Ru, Rh or Ir, and none confirms the model's growth from a chloride, or of a silicide or an aluminide. The model also missed our pass mark on published processes for Co, Cu, Ni, Pt, W and four nitrides, with no silicide or aluminide among them. They were listed beforehand, but the model was then changed after runs on closely related cycles, and a few weren't calculated. In rev-vdW-DF2 it grew the metal in 13 of 15 that did (7 if every adsorbate crowds every other, and 4 in RPBE), though two of those were only a Cu precursor's own decomposition. The count stayed at 13 until more of nitrogen's steps were added, which made it 14, but that came after these results had been seen, so the gain is no test. It grew the metal in just 2 of 12 more that had been set aside as poorer tests. It grew a conducting nitride in 2 of 10 that did, and only from 450 °C. Of 28 that gave an oxide, another nitride or nothing, it wrongly grew the conductor in 11 (4 with that crowding), and nothing in 14. With O₂ or O₃ as the only co-reactant, all 12 processes of Co, Cu, Ni and W really gave oxides, but it gave the metal in 7. It was off by a mean 122 K (23% of the absolute temperature; +89 K with its sign) in 11 lowest reported temperatures of growth, most of all on the nitrides, against 79 K for guessing their median. In 11 temperatures of decomposition, many only bounds and none on Cu or Ni, it was off by 264 K (51%; +264 K), or 135 K (26%; +84 K) with graphite, against 66 K. Those figures count as 650 °C the 2 that didn't grow below that, and the 7 that didn't decompose (1 with graphite)."], "members": [{"member": "C49-TiSi₂(021)", "note": "No temperature can be given in rev-vdW-DF2, r²SCAN+rVV10, optB88-vdW and RPBE. With shared crowding, 598 K. The precursor's carbon has no sink in the model's main runs, so any that stays shuts the face, and limits the growth by assumption. A lack of deposition by the precursor alone, or a window's upper end, is therefore no sign that it's stable. In the other limit, if its carbon can also become graphite with no barrier, which may be too easy, the precursor alone first goes on depositing at 200 °C in rev-vdW-DF2. Only bare C atoms and chains become graphite, so any other fragments can jam the face, and delay that by over 100 K. In optB88-vdW the equations couldn't be integrated at some temperatures up to 400 °C, which count as giving no growth."}, {"member": "C54-TiSi₂(111)", "note": "No temperature can be given in rev-vdW-DF2, r²SCAN+rVV10, optB88-vdW and RPBE. The precursor's carbon has no sink in the model's main runs, so any that stays shuts the face, and limits the growth by assumption. A lack of deposition by the precursor alone, or a window's upper end, is therefore no sign that it's stable. In the other limit, if its carbon can also become graphite with no barrier, which may be too easy, the precursor alone first goes on depositing at 200 °C in rev-vdW-DF2. Only bare C atoms and chains become graphite, so any other fragments can jam the face, and delay that by over 100 K. Near or below the simulated amounts of C*, DFT's layers rebuild the face or react, so their saturation is unsure, and a real face may go on reacting."}, {"member": "C54-TiSi₂(131)", "note": "No temperature can be given in rev-vdW-DF2 and r²SCAN+rVV10. With shared crowding, 523 K. Any metal from the precursor by itself grows at this compound face's rates, though it would soon cover the face, so such growth may be false. The precursor's carbon has no sink in the model's main runs, so any that stays shuts the face, and limits the growth by assumption. A lack of deposition by the precursor alone, or a window's upper end, is therefore no sign that it's stable. In the other limit, if its carbon can also become graphite with no barrier, which may be too easy, the precursor alone first goes on depositing at 275 °C in rev-vdW-DF2. Only bare C atoms and chains become graphite, so any other fragments can jam the face, and delay that by over 100 K. TiCl3 leaves as fast as its vapour pressure in the model allows at 200 to 225 °C in r²SCAN+rVV10; 225 to 250 °C in optB88-vdW. That rate is an upper bound, and the pressure can be several powers of ten off, so any etching, onset or end of growth there is unsure.", "optB88-vdW": 573.0, "RPBE": 598.0}, {"member": "Ti₅Si₃(0001)", "note": "With shared crowding, 548 K. Any metal from the precursor by itself grows at this compound face's rates, though it would soon cover the face, so such growth may be false. The precursor's carbon has no sink in the model's main runs, so any that stays shuts the face, and limits the growth by assumption. A lack of deposition by the precursor alone, or a window's upper end, is therefore no sign that it's stable. In the other limit, if its carbon can also become graphite with no barrier, which may be too easy, the precursor alone first goes on depositing at 425 °C in rev-vdW-DF2. Only bare C atoms and chains become graphite, so any other fragments can jam the face, and delay that by over 100 K. TiCl3 leaves as fast as its vapour pressure in the model allows at 200 °C in r²SCAN+rVV10. That rate is an upper bound, and the pressure can be several powers of ten off, so any etching, onset or end of growth there is unsure. Near or below the simulated amounts of C*, DFT's layers rebuild the face or react, so their saturation is unsure, and a real face may go on reacting.", "rev-vdW-DF2": 798.0, "r²SCAN+rVV10": 773.0, "optB88-vdW": 648.0, "RPBE": 598.0}], "agreement": {"margin": 25.0, "all methods but RPBE": {"on_each_member's_sign": {"agree": 1, "disagree": 0}, "on_each_pair's_order": {"agree": 0, "disagree": 0}}, "all methods": {"on_each_member's_sign": {"agree": 2, "disagree": 0}, "on_each_pair's_order": {"agree": 0, "disagree": 0, "too_close_to_tell": 1}}, "RPBE against optB88-vdW": {"on_each_member's_sign": {"agree": 2, "disagree": 0}, "on_each_pair's_order": {"agree": 0, "disagree": 0, "too_close_to_tell": 1}, "mean_difference": -12.5, "mean_absolute_difference_as_percent_of_the_mean_size": 6.1, "mean_absolute_difference_in_changes_between_members_as_percent_of_their_mean_size": 100.0}}}, {"quantity": "the lowest temperature at which one dose of the precursor by itself leaves a C atom a nm² in broken ligands, in K", "methods_and_checks": ["Our own mean-field simulations of thermal ALD on one face of the film, every 25 °C from 50 to 650 °C, with rate constants from plane-wave DFT: rev-vdW-DF2's structures and vibrations, and each functional's single points. Doses are 10 Pa of the precursor for 2 s and 100 Pa of each co-reactant for 10 s. optB88-vdW is close kin to rev-vdW-DF2, and RPBE has no dispersion, which can give a molecule a false barrier to landing. The model has only the film's own surface and buries free carbon only where a quantity says so, so it can miss the decomposition that ends a real window. It assumes that by-products never return, so that an uphill cycle can run, that a dose of Si or B limits itself, and that just one layer of a compound film can react in a cycle, and mixes freely. It also assumes that H and a co-reactant's own species don't crowd the precursor's, though in DFT's layers they do. Many windows rest on that, so a note gives rev-vdW-DF2's value with shared crowding where it differs. Each cycle has its own list of steps, whose choice can change a carbon-bearing precursor's growth hundreds of times, and decide whether there is any. A full layer can jam, since a step's products need their whole size in it, which can give a false lack of growth. Growth can be very sensitive to those sizes: making one residue 7% smaller cut one cycle's a hundredfold, and giving fragments that differ only in H their own sizes, in place of one, moved some onsets by over 200 K, in several functionals alike. Growth counts as the film's where it's near its composition, the precursor doesn't go on depositing with its residues, and no one foreign solid stays favoured, with over one atom a nm² of its foreign elements on the face, through all the doses (in unlimited growth, the precursor's) of the last cycle, or of most of the last ones where they swing. One usually is after some dose, so a real film may be impure. Growth doesn't count as self-limited where a longer dose of the precursor, or of a co-reactant with Al or Zn, was found to raise the deposit steeply, to several layers. All four functionals put every checked deposition from a halide, a carbonyl or RuO4 too far uphill, by about half of its enthalpy's mean size, so a lack of growth, or etching, may be false even where they agree. This model missed our pass mark against published processes (70% of each outcome right, and temperatures within 50 K, better than guessing their median and 75% in order). So did an earlier version, whose cases guided its changes. It ran at its own doses, on flat faces, and is fitted to no case, but wasn't built blind to any. Growth counted, self-limited or not, at any temperature that the paper tried, unless one foreign solid stayed favoured. The figures are rev-vdW-DF2's. Its new cases are too few for a pass. Of 6 processes that grew the metal, it grew it in 3, but all of those are just old cases with one more dose. In 6 that grew an oxide or a nitride, it grew no metal, but nothing else either. For 7 precursors, its temperatures of decomposition were a mean 219 K from the published ones (42% of the absolute temperature; +162 K with its sign), or 120 K (23%; +40 K) if their carbon can become graphite, against 85 K for guessing their median. Many of the published ones are only upper bounds, and one is disputed. On the old cases, which are no test of the changes, it grew the metal in 19 of the 24 that did (RPBE in 4, and rev-vdW-DF2 in 2 if every adsorbate crowds every other), and wrongly in 3 of the 11 that didn't. It was off by 78 K (16%; +58 K) in 18 lowest reported temperatures of growth, against 47 K for guessing, and by 267 K (50%; +255 K) in 8 of decomposition, or 126 K (24%; +37 K) with graphite, against 86 K. Temperatures outside 50 to 650 °C count as those ends, and without graphite 9 of the 15 precursors didn't decompose below 650 °C. Most of the processes that grew the metal burn the ligands of Ru, Rh or Ir, and none confirms the model's growth from a chloride, or of a silicide or an aluminide. The model also missed our pass mark on published processes for Co, Cu, Ni, Pt, W and four nitrides, with no silicide or aluminide among them. They were listed beforehand, but the model was then changed after runs on closely related cycles, and a few weren't calculated. In rev-vdW-DF2 it grew the metal in 13 of 15 that did (7 if every adsorbate crowds every other, and 4 in RPBE), though two of those were only a Cu precursor's own decomposition. The count stayed at 13 until more of nitrogen's steps were added, which made it 14, but that came after these results had been seen, so the gain is no test. It grew the metal in just 2 of 12 more that had been set aside as poorer tests. It grew a conducting nitride in 2 of 10 that did, and only from 450 °C. Of 28 that gave an oxide, another nitride or nothing, it wrongly grew the conductor in 11 (4 with that crowding), and nothing in 14. With O₂ or O₃ as the only co-reactant, all 12 processes of Co, Cu, Ni and W really gave oxides, but it gave the metal in 7. It was off by a mean 122 K (23% of the absolute temperature; +89 K with its sign) in 11 lowest reported temperatures of growth, most of all on the nitrides, against 79 K for guessing their median. In 11 temperatures of decomposition, many only bounds and none on Cu or Ni, it was off by 264 K (51%; +264 K), or 135 K (26%; +84 K) with graphite, against 66 K. Those figures count as 650 °C the 2 that didn't grow below that, and the 7 that didn't decompose (1 with graphite)."], "members": [{"member": "C49-TiSi₂(021)", "note": "None up to 923 K in RPBE. Perhaps lower in rev-vdW-DF2, r²SCAN+rVV10 and optB88-vdW. With shared crowding, 473 K. The precursor's carbon has no sink in the model's main runs, so any that stays shuts the face, and limits the growth by assumption. A lack of deposition by the precursor alone, or a window's upper end, is therefore no sign that it's stable. In the other limit, if its carbon can also become graphite with no barrier, which may be too easy, the precursor alone first goes on depositing at 200 °C in rev-vdW-DF2. Only bare C atoms and chains become graphite, so any other fragments can jam the face, and delay that by over 100 K. In optB88-vdW the equations couldn't be integrated at some temperatures up to 400 °C, which count as giving no growth.", "rev-vdW-DF2": 323.0, "r²SCAN+rVV10": 323.0, "optB88-vdW": 323.0}, {"member": "C54-TiSi₂(111)", "note": "None up to 923 K in RPBE. Perhaps lower in rev-vdW-DF2, r²SCAN+rVV10 and optB88-vdW. The precursor's carbon has no sink in the model's main runs, so any that stays shuts the face, and limits the growth by assumption. A lack of deposition by the precursor alone, or a window's upper end, is therefore no sign that it's stable. In the other limit, if its carbon can also become graphite with no barrier, which may be too easy, the precursor alone first goes on depositing at 200 °C in rev-vdW-DF2. Only bare C atoms and chains become graphite, so any other fragments can jam the face, and delay that by over 100 K. Near or below the simulated amounts of C*, DFT's layers rebuild the face or react, so their saturation is unsure, and a real face may go on reacting.", "rev-vdW-DF2": 323.0, "r²SCAN+rVV10": 323.0, "optB88-vdW": 323.0}, {"member": "C54-TiSi₂(131)", "note": "Perhaps lower in rev-vdW-DF2, r²SCAN+rVV10, optB88-vdW and RPBE. Any metal from the precursor by itself grows at this compound face's rates, though it would soon cover the face, so such growth may be false. The precursor's carbon has no sink in the model's main runs, so any that stays shuts the face, and limits the growth by assumption. A lack of deposition by the precursor alone, or a window's upper end, is therefore no sign that it's stable. In the other limit, if its carbon can also become graphite with no barrier, which may be too easy, the precursor alone first goes on depositing at 275 °C in rev-vdW-DF2. Only bare C atoms and chains become graphite, so any other fragments can jam the face, and delay that by over 100 K. TiCl3 leaves as fast as its vapour pressure in the model allows at 200 to 225 °C in r²SCAN+rVV10; 225 to 250 °C in optB88-vdW. That rate is an upper bound, and the pressure can be several powers of ten off, so any etching, onset or end of growth there is unsure.", "rev-vdW-DF2": 323.0, "r²SCAN+rVV10": 323.0, "optB88-vdW": 323.0, "RPBE": 323.0}, {"member": "Ti₅Si₃(0001)", "note": "Perhaps lower in rev-vdW-DF2, r²SCAN+rVV10, optB88-vdW and RPBE. Any metal from the precursor by itself grows at this compound face's rates, though it would soon cover the face, so such growth may be false. The precursor's carbon has no sink in the model's main runs, so any that stays shuts the face, and limits the growth by assumption. A lack of deposition by the precursor alone, or a window's upper end, is therefore no sign that it's stable. In the other limit, if its carbon can also become graphite with no barrier, which may be too easy, the precursor alone first goes on depositing at 425 °C in rev-vdW-DF2. Only bare C atoms and chains become graphite, so any other fragments can jam the face, and delay that by over 100 K. TiCl3 leaves as fast as its vapour pressure in the model allows at 200 °C in r²SCAN+rVV10. That rate is an upper bound, and the pressure can be several powers of ten off, so any etching, onset or end of growth there is unsure. Near or below the simulated amounts of C*, DFT's layers rebuild the face or react, so their saturation is unsure, and a real face may go on reacting.", "rev-vdW-DF2": 323.0, "r²SCAN+rVV10": 323.0, "optB88-vdW": 323.0, "RPBE": 323.0}], "agreement": {"margin": 25.0, "all methods but RPBE": {"on_each_member's_sign": {"agree": 4, "disagree": 0}, "on_each_pair's_order": {"agree": 0, "disagree": 0, "too_close_to_tell": 6}}, "all methods": {"on_each_member's_sign": {"agree": 4, "disagree": 0}, "on_each_pair's_order": {"agree": 0, "disagree": 0, "too_close_to_tell": 6}}, "r²SCAN+rVV10 against rev-vdW-DF2": {"on_each_member's_sign": {"agree": 4, "disagree": 0}, "on_each_pair's_order": {"agree": 0, "disagree": 0, "too_close_to_tell": 6}, "mean_difference": 0.0, "mean_absolute_difference_as_percent_of_the_mean_size": 0.0, "mean_absolute_difference_in_changes_between_members_as_percent_of_their_mean_size": null}, "optB88-vdW against rev-vdW-DF2": {"on_each_member's_sign": {"agree": 4, "disagree": 0}, "on_each_pair's_order": {"agree": 0, "disagree": 0, "too_close_to_tell": 6}, "mean_difference": 0.0, "mean_absolute_difference_as_percent_of_the_mean_size": 0.0, "mean_absolute_difference_in_changes_between_members_as_percent_of_their_mean_size": null}, "RPBE against rev-vdW-DF2": {"on_each_member's_sign": {"agree": 2, "disagree": 0}, "on_each_pair's_order": {"agree": 0, "disagree": 0, "too_close_to_tell": 1}, "mean_difference": 0.0, "mean_absolute_difference_as_percent_of_the_mean_size": 0.0, "mean_absolute_difference_in_changes_between_members_as_percent_of_their_mean_size": null}}}, {"quantity": "the lowest temperature at which the precursor by itself goes on depositing if its carbon can also become graphite with no barrier, in K", "methods_and_checks": ["Our own mean-field simulations of thermal ALD on one face of the film, every 25 °C from 50 to 650 °C, with rate constants from plane-wave DFT: rev-vdW-DF2's structures and vibrations, and each functional's single points. Doses are 10 Pa of the precursor for 2 s and 100 Pa of each co-reactant for 10 s. optB88-vdW is close kin to rev-vdW-DF2, and RPBE has no dispersion, which can give a molecule a false barrier to landing. The model has only the film's own surface and buries free carbon only where a quantity says so, so it can miss the decomposition that ends a real window. It assumes that by-products never return, so that an uphill cycle can run, that a dose of Si or B limits itself, and that just one layer of a compound film can react in a cycle, and mixes freely. It also assumes that H and a co-reactant's own species don't crowd the precursor's, though in DFT's layers they do. Many windows rest on that, so a note gives rev-vdW-DF2's value with shared crowding where it differs. Each cycle has its own list of steps, whose choice can change a carbon-bearing precursor's growth hundreds of times, and decide whether there is any. A full layer can jam, since a step's products need their whole size in it, which can give a false lack of growth. Growth can be very sensitive to those sizes: making one residue 7% smaller cut one cycle's a hundredfold, and giving fragments that differ only in H their own sizes, in place of one, moved some onsets by over 200 K, in several functionals alike. Growth counts as the film's where it's near its composition, the precursor doesn't go on depositing with its residues, and no one foreign solid stays favoured, with over one atom a nm² of its foreign elements on the face, through all the doses (in unlimited growth, the precursor's) of the last cycle, or of most of the last ones where they swing. One usually is after some dose, so a real film may be impure. Growth doesn't count as self-limited where a longer dose of the precursor, or of a co-reactant with Al or Zn, was found to raise the deposit steeply, to several layers. All four functionals put every checked deposition from a halide, a carbonyl or RuO4 too far uphill, by about half of its enthalpy's mean size, so a lack of growth, or etching, may be false even where they agree. This model missed our pass mark against published processes (70% of each outcome right, and temperatures within 50 K, better than guessing their median and 75% in order). So did an earlier version, whose cases guided its changes. It ran at its own doses, on flat faces, and is fitted to no case, but wasn't built blind to any. Growth counted, self-limited or not, at any temperature that the paper tried, unless one foreign solid stayed favoured. The figures are rev-vdW-DF2's. Its new cases are too few for a pass. Of 6 processes that grew the metal, it grew it in 3, but all of those are just old cases with one more dose. In 6 that grew an oxide or a nitride, it grew no metal, but nothing else either. For 7 precursors, its temperatures of decomposition were a mean 219 K from the published ones (42% of the absolute temperature; +162 K with its sign), or 120 K (23%; +40 K) if their carbon can become graphite, against 85 K for guessing their median. Many of the published ones are only upper bounds, and one is disputed. On the old cases, which are no test of the changes, it grew the metal in 19 of the 24 that did (RPBE in 4, and rev-vdW-DF2 in 2 if every adsorbate crowds every other), and wrongly in 3 of the 11 that didn't. It was off by 78 K (16%; +58 K) in 18 lowest reported temperatures of growth, against 47 K for guessing, and by 267 K (50%; +255 K) in 8 of decomposition, or 126 K (24%; +37 K) with graphite, against 86 K. Temperatures outside 50 to 650 °C count as those ends, and without graphite 9 of the 15 precursors didn't decompose below 650 °C. Most of the processes that grew the metal burn the ligands of Ru, Rh or Ir, and none confirms the model's growth from a chloride, or of a silicide or an aluminide. The model also missed our pass mark on published processes for Co, Cu, Ni, Pt, W and four nitrides, with no silicide or aluminide among them. They were listed beforehand, but the model was then changed after runs on closely related cycles, and a few weren't calculated. In rev-vdW-DF2 it grew the metal in 13 of 15 that did (7 if every adsorbate crowds every other, and 4 in RPBE), though two of those were only a Cu precursor's own decomposition. The count stayed at 13 until more of nitrogen's steps were added, which made it 14, but that came after these results had been seen, so the gain is no test. It grew the metal in just 2 of 12 more that had been set aside as poorer tests. It grew a conducting nitride in 2 of 10 that did, and only from 450 °C. Of 28 that gave an oxide, another nitride or nothing, it wrongly grew the conductor in 11 (4 with that crowding), and nothing in 14. With O₂ or O₃ as the only co-reactant, all 12 processes of Co, Cu, Ni and W really gave oxides, but it gave the metal in 7. It was off by a mean 122 K (23% of the absolute temperature; +89 K with its sign) in 11 lowest reported temperatures of growth, most of all on the nitrides, against 79 K for guessing their median. In 11 temperatures of decomposition, many only bounds and none on Cu or Ni, it was off by 264 K (51%; +264 K), or 135 K (26%; +84 K) with graphite, against 66 K. Those figures count as 650 °C the 2 that didn't grow below that, and the 7 that didn't decompose (1 with graphite)."], "members": [{"member": "C49-TiSi₂(021)", "note": "No temperature can be given in RPBE. With shared crowding, 498 K. The precursor's carbon has no sink in the model's main runs, so any that stays shuts the face, and limits the growth by assumption. A lack of deposition by the precursor alone, or a window's upper end, is therefore no sign that it's stable. In the other limit, if its carbon can also become graphite with no barrier, which may be too easy, the precursor alone first goes on depositing at 200 °C in rev-vdW-DF2. Only bare C atoms and chains become graphite, so any other fragments can jam the face, and delay that by over 100 K. In optB88-vdW the equations couldn't be integrated at some temperatures up to 400 °C, which count as giving no growth.", "rev-vdW-DF2": 473.0, "r²SCAN+rVV10": 523.0, "optB88-vdW": 473.0}, {"member": "C54-TiSi₂(111)", "note": "No temperature can be given in RPBE. The precursor's carbon has no sink in the model's main runs, so any that stays shuts the face, and limits the growth by assumption. A lack of deposition by the precursor alone, or a window's upper end, is therefore no sign that it's stable. In the other limit, if its carbon can also become graphite with no barrier, which may be too easy, the precursor alone first goes on depositing at 200 °C in rev-vdW-DF2. Only bare C atoms and chains become graphite, so any other fragments can jam the face, and delay that by over 100 K. Near or below the simulated amounts of C*, DFT's layers rebuild the face or react, so their saturation is unsure, and a real face may go on reacting.", "rev-vdW-DF2": 473.0, "r²SCAN+rVV10": 523.0, "optB88-vdW": 473.0}, {"member": "C54-TiSi₂(131)", "note": "With shared crowding, 498 K. Any metal from the precursor by itself grows at this compound face's rates, though it would soon cover the face, so such growth may be false. The precursor's carbon has no sink in the model's main runs, so any that stays shuts the face, and limits the growth by assumption. A lack of deposition by the precursor alone, or a window's upper end, is therefore no sign that it's stable. In the other limit, if its carbon can also become graphite with no barrier, which may be too easy, the precursor alone first goes on depositing at 275 °C in rev-vdW-DF2. Only bare C atoms and chains become graphite, so any other fragments can jam the face, and delay that by over 100 K. TiCl3 leaves as fast as its vapour pressure in the model allows at 200 to 225 °C in r²SCAN+rVV10; 225 to 250 °C in optB88-vdW. That rate is an upper bound, and the pressure can be several powers of ten off, so any etching, onset or end of growth there is unsure.", "rev-vdW-DF2": 548.0, "r²SCAN+rVV10": 548.0, "optB88-vdW": 548.0, "RPBE": 598.0}, {"member": "Ti₅Si₃(0001)", "note": "With shared crowding, 548 K. Any metal from the precursor by itself grows at this compound face's rates, though it would soon cover the face, so such growth may be false. The precursor's carbon has no sink in the model's main runs, so any that stays shuts the face, and limits the growth by assumption. A lack of deposition by the precursor alone, or a window's upper end, is therefore no sign that it's stable. In the other limit, if its carbon can also become graphite with no barrier, which may be too easy, the precursor alone first goes on depositing at 425 °C in rev-vdW-DF2. Only bare C atoms and chains become graphite, so any other fragments can jam the face, and delay that by over 100 K. TiCl3 leaves as fast as its vapour pressure in the model allows at 200 °C in r²SCAN+rVV10. That rate is an upper bound, and the pressure can be several powers of ten off, so any etching, onset or end of growth there is unsure. Near or below the simulated amounts of C*, DFT's layers rebuild the face or react, so their saturation is unsure, and a real face may go on reacting.", "rev-vdW-DF2": 698.0, "r²SCAN+rVV10": 723.0, "optB88-vdW": 648.0, "RPBE": 598.0}], "agreement": {"margin": 25.0, "all methods but RPBE": {"on_each_member's_sign": {"agree": 4, "disagree": 0}, "on_each_pair's_order": {"agree": 3, "disagree": 0, "too_close_to_tell": 3}}, "all methods": {"on_each_member's_sign": {"agree": 4, "disagree": 0}, "on_each_pair's_order": {"agree": 2, "disagree": 0, "too_close_to_tell": 4}}, "r²SCAN+rVV10 against rev-vdW-DF2": {"on_each_member's_sign": {"agree": 4, "disagree": 0}, "on_each_pair's_order": {"agree": 3, "disagree": 0, "too_close_to_tell": 3}, "mean_difference": 31.2, "mean_absolute_difference_as_percent_of_the_mean_size": 5.7, "mean_absolute_difference_in_changes_between_members_as_percent_of_their_mean_size": 23.3}, "optB88-vdW against rev-vdW-DF2": {"on_each_member's_sign": {"agree": 4, "disagree": 0}, "on_each_pair's_order": {"agree": 5, "disagree": 0, "too_close_to_tell": 1}, "mean_difference": -12.5, "mean_absolute_difference_as_percent_of_the_mean_size": 2.3, "mean_absolute_difference_in_changes_between_members_as_percent_of_their_mean_size": 20.0}, "RPBE against rev-vdW-DF2": {"on_each_member's_sign": {"agree": 2, "disagree": 0}, "on_each_pair's_order": {"agree": 0, "disagree": 0, "too_close_to_tell": 1}, "mean_difference": -25.0, "mean_absolute_difference_as_percent_of_the_mean_size": 12.0, "mean_absolute_difference_in_changes_between_members_as_percent_of_their_mean_size": 100.0}}}, {"quantity": "the width of the film's window of self-limited growth up to 400 °C, in K (25 for each temperature in it)", "methods_and_checks": ["Our own mean-field simulations of thermal ALD on one face of the film, every 25 °C from 50 to 650 °C, with rate constants from plane-wave DFT: rev-vdW-DF2's structures and vibrations, and each functional's single points. Doses are 10 Pa of the precursor for 2 s and 100 Pa of each co-reactant for 10 s. optB88-vdW is close kin to rev-vdW-DF2, and RPBE has no dispersion, which can give a molecule a false barrier to landing. The model has only the film's own surface and buries free carbon only where a quantity says so, so it can miss the decomposition that ends a real window. It assumes that by-products never return, so that an uphill cycle can run, that a dose of Si or B limits itself, and that just one layer of a compound film can react in a cycle, and mixes freely. It also assumes that H and a co-reactant's own species don't crowd the precursor's, though in DFT's layers they do. Many windows rest on that, so a note gives rev-vdW-DF2's value with shared crowding where it differs. Each cycle has its own list of steps, whose choice can change a carbon-bearing precursor's growth hundreds of times, and decide whether there is any. A full layer can jam, since a step's products need their whole size in it, which can give a false lack of growth. Growth can be very sensitive to those sizes: making one residue 7% smaller cut one cycle's a hundredfold, and giving fragments that differ only in H their own sizes, in place of one, moved some onsets by over 200 K, in several functionals alike. Growth counts as the film's where it's near its composition, the precursor doesn't go on depositing with its residues, and no one foreign solid stays favoured, with over one atom a nm² of its foreign elements on the face, through all the doses (in unlimited growth, the precursor's) of the last cycle, or of most of the last ones where they swing. One usually is after some dose, so a real film may be impure. Growth doesn't count as self-limited where a longer dose of the precursor, or of a co-reactant with Al or Zn, was found to raise the deposit steeply, to several layers. All four functionals put every checked deposition from a halide, a carbonyl or RuO4 too far uphill, by about half of its enthalpy's mean size, so a lack of growth, or etching, may be false even where they agree. This model missed our pass mark against published processes (70% of each outcome right, and temperatures within 50 K, better than guessing their median and 75% in order). So did an earlier version, whose cases guided its changes. It ran at its own doses, on flat faces, and is fitted to no case, but wasn't built blind to any. Growth counted, self-limited or not, at any temperature that the paper tried, unless one foreign solid stayed favoured. The figures are rev-vdW-DF2's. Its new cases are too few for a pass. Of 6 processes that grew the metal, it grew it in 3, but all of those are just old cases with one more dose. In 6 that grew an oxide or a nitride, it grew no metal, but nothing else either. For 7 precursors, its temperatures of decomposition were a mean 219 K from the published ones (42% of the absolute temperature; +162 K with its sign), or 120 K (23%; +40 K) if their carbon can become graphite, against 85 K for guessing their median. Many of the published ones are only upper bounds, and one is disputed. On the old cases, which are no test of the changes, it grew the metal in 19 of the 24 that did (RPBE in 4, and rev-vdW-DF2 in 2 if every adsorbate crowds every other), and wrongly in 3 of the 11 that didn't. It was off by 78 K (16%; +58 K) in 18 lowest reported temperatures of growth, against 47 K for guessing, and by 267 K (50%; +255 K) in 8 of decomposition, or 126 K (24%; +37 K) with graphite, against 86 K. Temperatures outside 50 to 650 °C count as those ends, and without graphite 9 of the 15 precursors didn't decompose below 650 °C. Most of the processes that grew the metal burn the ligands of Ru, Rh or Ir, and none confirms the model's growth from a chloride, or of a silicide or an aluminide. The model also missed our pass mark on published processes for Co, Cu, Ni, Pt, W and four nitrides, with no silicide or aluminide among them. They were listed beforehand, but the model was then changed after runs on closely related cycles, and a few weren't calculated. In rev-vdW-DF2 it grew the metal in 13 of 15 that did (7 if every adsorbate crowds every other, and 4 in RPBE), though two of those were only a Cu precursor's own decomposition. The count stayed at 13 until more of nitrogen's steps were added, which made it 14, but that came after these results had been seen, so the gain is no test. It grew the metal in just 2 of 12 more that had been set aside as poorer tests. It grew a conducting nitride in 2 of 10 that did, and only from 450 °C. Of 28 that gave an oxide, another nitride or nothing, it wrongly grew the conductor in 11 (4 with that crowding), and nothing in 14. With O₂ or O₃ as the only co-reactant, all 12 processes of Co, Cu, Ni and W really gave oxides, but it gave the metal in 7. It was off by a mean 122 K (23% of the absolute temperature; +89 K with its sign) in 11 lowest reported temperatures of growth, most of all on the nitrides, against 79 K for guessing their median. In 11 temperatures of decomposition, many only bounds and none on Cu or Ni, it was off by 264 K (51%; +264 K), or 135 K (26%; +84 K) with graphite, against 66 K. Those figures count as 650 °C the 2 that didn't grow below that, and the 7 that didn't decompose (1 with graphite)."], "members": [{"member": "C49-TiSi₂(021)", "note": "The precursor's carbon has no sink in the model's main runs, so any that stays shuts the face, and limits the growth by assumption. A lack of deposition by the precursor alone, or a window's upper end, is therefore no sign that it's stable. In the other limit, if its carbon can also become graphite with no barrier, which may be too easy, the precursor alone first goes on depositing at 200 °C in rev-vdW-DF2. Only bare C atoms and chains become graphite, so any other fragments can jam the face, and delay that by over 100 K. In optB88-vdW the equations couldn't be integrated at some temperatures up to 400 °C, which count as giving no growth.", "rev-vdW-DF2": 0.0, "r²SCAN+rVV10": 0.0, "optB88-vdW": 0.0, "RPBE": 0.0}, {"member": "C54-TiSi₂(111)", "note": "The precursor's carbon has no sink in the model's main runs, so any that stays shuts the face, and limits the growth by assumption. A lack of deposition by the precursor alone, or a window's upper end, is therefore no sign that it's stable. In the other limit, if its carbon can also become graphite with no barrier, which may be too easy, the precursor alone first goes on depositing at 200 °C in rev-vdW-DF2. Only bare C atoms and chains become graphite, so any other fragments can jam the face, and delay that by over 100 K. TiCl3 leaves as fast as its vapour pressure in the model allows at 200 °C in r²SCAN+rVV10. That rate is an upper bound, and the pressure can be several powers of ten off, so any etching, onset or end of growth there is unsure. Up to 400 °C the film is etched as TiCl4 in only some functionals (300 °C in optB88-vdW), so that may be their error. Near or below the simulated amounts of C* and Si*, DFT's layers rebuild the face or react, so their saturation is unsure, and a real face may go on reacting.", "rev-vdW-DF2": 0.0, "r²SCAN+rVV10": 0.0, "optB88-vdW": 0.0, "RPBE": 0.0}, {"member": "C54-TiSi₂(131)", "note": "Any metal from the precursor by itself grows at this compound face's rates, though it would soon cover the face, so such growth may be false. The precursor's carbon has no sink in the model's main runs, so any that stays shuts the face, and limits the growth by assumption. A lack of deposition by the precursor alone, or a window's upper end, is therefore no sign that it's stable. In the other limit, if its carbon can also become graphite with no barrier, which may be too easy, the precursor alone first goes on depositing at 275 °C in rev-vdW-DF2. Only bare C atoms and chains become graphite, so any other fragments can jam the face, and delay that by over 100 K. TiCl3 leaves as fast as its vapour pressure in the model allows at 175 to 225 °C in rev-vdW-DF2; 200 to 250 °C in r²SCAN+rVV10; 225 to 275 °C in optB88-vdW. That rate is an upper bound, and the pressure can be several powers of ten off, so any etching, onset or end of growth there is unsure. Growth counts as self-limited at 375 to 450 °C in optB88-vdW, but may not be saturated, since at up to 100 K less the deposit rises steeply with a longer dose. At 250 and 375 °C in r²SCAN+rVV10 the cycles don't settle, but swing, and their mean is given. Such swings need the model's uniform layer, and may not be real. Whether the film grows up to 400 °C in rev-vdW-DF2 is reversed if a metal atom can join or leave the film with one halogen, as at a kink. In rev-vdW-DF2 at 250 and 350 to 400 °C a dose converts or removes nearly all of the main solid in the one layer within reach, so with a deeper reach it might go on.", "rev-vdW-DF2": 0.0, "r²SCAN+rVV10": 0.0, "optB88-vdW": 0.0, "RPBE": 0.0}, {"member": "Ti₅Si₃(0001)", "note": "Any metal from the precursor by itself grows at this compound face's rates, though it would soon cover the face, so such growth may be false. The precursor's carbon has no sink in the model's main runs, so any that stays shuts the face, and limits the growth by assumption. A lack of deposition by the precursor alone, or a window's upper end, is therefore no sign that it's stable. In the other limit, if its carbon can also become graphite with no barrier, which may be too easy, the precursor alone first goes on depositing at 425 °C in rev-vdW-DF2. Only bare C atoms and chains become graphite, so any other fragments can jam the face, and delay that by over 100 K. TiCl3 leaves as fast as its vapour pressure in the model allows at 200 °C in r²SCAN+rVV10. That rate is an upper bound, and the pressure can be several powers of ten off, so any etching, onset or end of growth there is unsure. Up to 400 °C the film is etched as TiCl4 in only some functionals (250 to 275 °C in rev-vdW-DF2; 250 to 275 °C in optB88-vdW; 300 to 375 °C in RPBE), so that may be their error. Up to 400 °C the film is etched as TiCl3 in only some functionals (400 °C in rev-vdW-DF2; 375 to 400 °C in optB88-vdW; 400 °C in RPBE), so that may be their error. Near or below the simulated amounts of C*, DFT's layers rebuild the face or react, so their saturation is unsure, and a real face may go on reacting.", "rev-vdW-DF2": 0.0, "r²SCAN+rVV10": 0.0, "optB88-vdW": 0.0, "RPBE": 0.0}], "agreement": {"margin": 25.0, "all methods but RPBE": {"on_each_member's_sign": {"agree": 0, "disagree": 0, "too_close_to_tell": 4}, "on_each_pair's_order": {"agree": 0, "disagree": 0, "too_close_to_tell": 6}}, "all methods": {"on_each_member's_sign": {"agree": 0, "disagree": 0, "too_close_to_tell": 4}, "on_each_pair's_order": {"agree": 0, "disagree": 0, "too_close_to_tell": 6}}, "r²SCAN+rVV10 against rev-vdW-DF2": {"on_each_member's_sign": {"agree": 0, "disagree": 0, "too_close_to_tell": 4}, "on_each_pair's_order": {"agree": 0, "disagree": 0, "too_close_to_tell": 6}, "mean_difference": 0.0, "mean_absolute_difference_as_percent_of_the_mean_size": null, "mean_absolute_difference_in_changes_between_members_as_percent_of_their_mean_size": null}, "optB88-vdW against rev-vdW-DF2": {"on_each_member's_sign": {"agree": 0, "disagree": 0, "too_close_to_tell": 4}, "on_each_pair's_order": {"agree": 0, "disagree": 0, "too_close_to_tell": 6}, "mean_difference": 0.0, "mean_absolute_difference_as_percent_of_the_mean_size": null, "mean_absolute_difference_in_changes_between_members_as_percent_of_their_mean_size": null}, "RPBE against rev-vdW-DF2": {"on_each_member's_sign": {"agree": 0, "disagree": 0, "too_close_to_tell": 4}, "on_each_pair's_order": {"agree": 0, "disagree": 0, "too_close_to_tell": 6}, "mean_difference": 0.0, "mean_absolute_difference_as_percent_of_the_mean_size": null, "mean_absolute_difference_in_changes_between_members_as_percent_of_their_mean_size": null}}}]}